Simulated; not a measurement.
{"reaction": "Pt(MeCp)(CH3)2(NH2) + NH3 → Pt(MeCp)(CH3)(NH2)2 + CH4", "what": "Protolysis in the gas: the NH2 of NH3 takes the place of CH3 on Pt, and that leaves with its H.", "abbreviations": {"MeCp": "methylcyclopentadienyl, C6H7"}, "about": "One reaction of two uncharged molecules in the gas. The first is a precursor for atomic layer or chemical vapour deposition, a fragment of one or the product of its earlier exchanges, and the other a co-reactant, etchant, by-product or radical that it may meet. Such reactions run where doses overlap, and are only analogues of those on a surface. The reaction was listed by rule, so the same pair may react faster in another way, and its molecules may never have been made. Each is taken as a monomer, though some, such as BH3 and many of Al's, dimerise. Formulas show which atoms are joined, and no multiple bonds.", "method": {"program": "PySCF 2.15.1, in Gaussian basis sets with density fitting. Elements beyond Kr have scalar-relativistic core potentials, and lighter ones no relativity.", "search": "The learned potential OrbMol-v2 searched each molecule's shapes, conformers and spins. It sought the path from random guesses with the bonds half made, and by drawing the free molecules together, and followed each saddle down on both sides. Isomers of one complex are taken to interconvert freely.", "structures": "The lowest few forms of each molecule and the lowest path's saddles were relaxed in ωB97X-D3(BJ), in def2-TZVP with def2-SVP on C and H. So were that path's intermediates, and the reactants' complex and the deepest one where the potential binds them by over 34 kJ/mol, in one whole spin. That functional also gave the harmonic vibrations (by finite differences), the dipoles, the Mayer bond orders and the Hirshfeld charges, whose free atoms are spherical, spin-restricted Hartree–Fock ones.", "energies": "Single points on those structures in def2-TZVPD, with no counterpoise correction. ωB97M-V is the main method, and each molecule has the spin that is lowest in it. Open shells are unrestricted, and so is a singlet saddle, pair's complex or molecule with a partly filled d shell, where ωB97X-D3(BJ) finds that lower. Those states were tested for stability only in that functional, from which the others start. The d⁰ molecules of Cr, Ru and Os were tested too, unless a doubt says otherwise, but are taken as open shells only where all four functionals prefer that by 8 kJ/mol or more, since exact exchange favours it. Other singlet molecules are restricted and untested. r²SCAN has no exact exchange, and usually puts barriers too low. Spin–orbit coupling is left out, but for the levels of free O, OH and halogen atoms, which are from separate first-order PBE0 runs in our DFT code.", "thermal_terms": "Ideal gases at 1 bar, of rigid rotors with unscaled harmonic vibrations, each in one conformer. The entropy of modes under about 100 cm⁻¹ is damped by Grimme's formula. All the methods share these terms.", "rates": "Transition-state theory from the free reactants over each saddle, with Eckart's tunnelling. That is in series with their meeting, as hard spheres 5 Å across, and with the products' parting, by detailed balance with such a meeting (or for a single product, with its falling apart at kT/h). They're forward rates, in the limit of high pressure, with any complex in a steady state. An error of 10 kJ/mol changes one eightfold at 300 °C. The shared entropies' error can be tenfold too, and isn't in the spread."}, "known_errors": ["Against measurements on small molecules, ωB97M-V missed three of our five marks. Its reaction enthalpies are off by 7 kJ/mol on average (8%) in 27 cases with no transition metal, which passed, and by 20 (24%) in 14 with one, which missed. Its 16 rates of abstraction are off threefold on average, which passed. Its 12 other rates are off twentyfold, and their changes between like cases by 106%, which missed. The worst are its only two of transition metals: Ti(NMe2)4 with NH3 is ten million times too slow, for no known reason, and Fe(CO)4 with H2, which changes spin, 20,000 times too fast. Its 20 activation energies are off by 7 kJ/mol (42%), which missed. In that order CCSD(T), which lacks that Ti case, is off by 6%, 16%, elevenfold, eightfold and 21%. Four more cases have no calculated rate. Nearly all the rates are of silanes and germanes, and none is of Mo, W, Ru, Rh or Ir, nor of an exchange between centres, a silylation, an addition to an oxo or a transfer of O.", "In 47 random cases with a rate, most of them small, a separate search from other random starts gave one over ten times higher in 1 (2%), by 300,000 times, and over ten times lower in 2.", "DFT refines only the potential's lowest saddle for a stage, unless that fails. "], "molecules": {"Pt(MeCp)(CH3)2(NH2)": {"spin": "singlet", "reacting_bonds": ["Pt–C 2.05 Å, order 0.94"], "charges_e": ["Pt +0.52"], "dipole_D": 1.46, "symmetry_number": 1}, "NH3": {"spin": "singlet", "reacting_bonds": ["H–N 1.01 Å, order 1.00"], "dipole_D": 1.7, "symmetry_number": 3}, "Pt(MeCp)(CH3)(NH2)2": {"spin": "singlet", "reacting_bonds": ["Pt–N 2.02 Å, order 0.88"], "charges_e": ["Pt +0.56"], "dipole_D": 1.97, "symmetry_number": 1}, "CH4": {"spin": "singlet", "reacting_bonds": ["H–C 1.10 Å, order 1.00"], "dipole_D": 0.0, "symmetry_number": 12}}, "reaction_enthalpy_at_298_K_kJ_mol": {"ωB97M-V": 31.0, "PW6B95-D3(BJ)": 26.4, "PBE0-D3(BJ)": 29.5, "r²SCAN-D4": 21.7, "range": "9.3 kJ/mol, 34% of their mean size", "signs": "agree"}, "of_which_zero_point_kJ_mol": -0.6, "reaction_entropy_at_298_K_J_mol_K": -12.8, "ωB97M-V_reaction_free_energy_at_1_bar_kJ_mol": {"100 °C": 35.6, "200 °C": 36.7, "300 °C": 37.7, "400 °C": 38.7}, "paths": [{"whole_spin": "singlet", "tries": 200, "path": "The lowest found. A lower one may exist.", "stages": [{"saddle_between": "the reactants' complex and the products' complex, by descents on the potential, whose saddle is like this one", "imaginary_mode_cm-1": "1422i", "enthalpy_over_the_free_reactants_at_298_K_kJ_mol": {"ωB97M-V": 180.9, "PW6B95-D3(BJ)": 180.8, "PBE0-D3(BJ)": 163.4, "r²SCAN-D4": 152.1, "range": "28.8 kJ/mol, 17% of their mean size", "signs": "agree"}, "of_which_zero_point_kJ_mol": -6.3, "entropy_at_298_K_J_mol_K": -155.9, "parting": ["Pt–C 2.34 Å, order 0.45", "H–N 1.39 Å, order 0.31"], "forming": ["Pt–N 2.08 Å, order 0.65", "H–C 1.35 Å, order 0.53"], "other_bonds_between_the_two": ["Pt–H 1.93 Å, order 0.12"], "charge_on_the_first_reactants_atoms_e": 0.07, "structure_Å": "Pt 0.00 0.00 0.00; C -1.12 1.57 0.58; H -1.69 1.92 -0.30; H -1.82 1.25 1.37; H -0.46 2.37 0.94; C 0.79 1.29 -1.79; H 0.14 0.63 -2.39; H 1.78 1.24 -2.28; H 0.40 2.31 -1.84; C -0.27 0.34 3.71; H -1.33 0.21 3.97; H 0.31 0.39 4.65; H -0.17 1.31 3.21; C 0.22 -0.78 2.84; C 1.36 -1.50 3.00; H 2.10 -1.37 3.79; C 1.46 -2.49 1.92; H 2.27 -3.21 1.80; C 0.36 -2.39 1.12; H 0.11 -3.01 0.26; C -0.46 -1.24 1.59; H -1.55 -1.38 1.66; N -1.43 -0.92 -1.03; H -2.21 -1.25 -0.48; H -1.82 -0.36 -1.78; N 1.73 0.90 0.72; H 2.43 0.22 0.99; H 1.39 1.20 -0.59; H 1.59 1.54 1.50"}]}], "rates": {"°C": [100, 200, 300, 400], "log10_rate_constant_cm3_per_molecule_and_s": {"ωB97M-V": [-39.1, -33.9, -30.4, -27.9], "PW6B95-D3(BJ)": [-39.1, -33.9, -30.4, -27.9], "PBE0-D3(BJ)": [-36.7, -32.0, -28.8, -26.5], "r²SCAN-D4": [-35.1, -30.8, -27.8, -25.6], "range": [4.0, 3.1, 2.6, 2.3]}, "ωB97M-V_log10_chance_per_collision": [-29.9, -24.7, -21.2, -18.7], "ωB97M-V_limited_at_300_°C_by": "a saddle", "ωB97M-V_tunnelling_factor_at_the_highest_saddle": [5.5, 2.5, 1.8, 1.5]}, "run_times": ["search over shapes, conformers and spins, with the learned potential OrbMol-v2 (25 atoms): 113 s on 16 vCPUs (Intel Xeon).", "ωB97X-D3(BJ) relaxations and vibrations, and single points in four functionals, in PySCF, 2 runs (24 to 25 atoms): 4,785 to 5,901 s each on 8 vCPUs (AMD EPYC).", "search over shapes, conformers and spins, with the learned potential OrbMol-v2, 3 runs (4 to 24 atoms): 9 to 203 s each on 4 vCPUs (AMD EPYC, Intel Xeon).", "ωB97X-D3(BJ) relaxations and vibrations, and single points in four functionals, in PySCF, 2 runs (4 to 5 atoms): 15 to 16 s each on 4 vCPUs (AMD EPYC).", "search for a reaction's path, with the learned potential OrbMol-v2, 2 runs (29 atoms): 1,418 to 1,438 s each on 16 vCPUs (AMD EPYC).", "ωB97X-D3(BJ) saddle search and vibrations, and single points in four functionals, in PySCF (29 atoms): 4,000 s on 16 vCPUs (AMD EPYC)."]}